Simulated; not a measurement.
{"series": "Adsorption of H on layered materials", "what_changes": "the material", "about": "These values are gathered from the members' own records, and the series may have further members that aren't given here. A pair of members is compared in the methods that have both. The methods disagree on it if two put it in opposite orders, each by more than any stated margin, and it's otherwise too close to tell if one is within that margin. Signs are counted likewise. A percentage is null where the mean size is within the margin. Agreement between methods doesn't show that they're right.", "quantities": [{"quantity": "adsorption energy, in eV", "methods_and_checks": ["Plane-wave PAW DFT, with one adsorbate in a periodic slab's cell. A learned potential proposed the poses, r²SCAN+rVV10 relaxed the best, and the other functionals took its lowest structure, which they relaxed again on metals and left as it was elsewhere, so another form may be lower in them. Each value is for the lowest structure found in which the adsorbate stays whole, counted from the clean slab and the free adsorbate, and is negative for binding. A member that reacted in every start, or in effect in its lowest structure, is missing. Reactions weren't searched for and no barrier was calculated, so a member with no remark on a lower product may be only metastable too. Members can also differ in their cell, as each one's coverage shows, and unlike surfaces in their slab's thickness and in how fully they're ended."], "members": [{"member": "a free sheet of graphene", "note": "0.8 per nm²; H bonded to the surface's C at 1.12 Å; its class is unchecked against measurements", "r²SCAN+rVV10": -0.86, "rev-vdW-DF2": -0.94, "RPBE-D3": -0.81}, {"member": "graphite(0001)", "note": "0.8 per nm²; H bonded to the surface's C at 1.12 Å; its class is unchecked against measurements", "r²SCAN+rVV10": -0.84, "rev-vdW-DF2": -0.95, "RPBE-D3": -0.8}, {"member": "a free monolayer of h-BN", "note": "0.7 per nm²; no bond to the surface; its class is unchecked against measurements", "r²SCAN+rVV10": -0.07, "rev-vdW-DF2": -0.07, "RPBE-D3": -0.04, "HSE06-D3": -0.03, "ωB97M-V": 0.02}, {"member": "a free monolayer of MoS₂", "note": "0.7 per nm²; H bonded to the surface's S at 1.39 Å; its class is unchecked against measurements", "r²SCAN+rVV10": -0.76, "rev-vdW-DF2": -0.79, "RPBE-D3": -0.69, "HSE06-D3": -0.76, "ωB97M-V": -0.81}, {"member": "a free monolayer of MoSe₂", "note": "0.7 per nm²; H bonded to the surface's Mo at 1.86 Å, reaching below the outermost atoms; its class is unchecked against measurements", "r²SCAN+rVV10": -1.06, "rev-vdW-DF2": -1.12, "RPBE-D3": -0.97, "HSE06-D3": -1.1, "ωB97M-V": -1.2}, {"member": "a free monolayer of WS₂", "note": "0.7 per nm²; H bonded to the surface's S at 1.42 Å; its class is unchecked against measurements", "r²SCAN+rVV10": -0.46, "rev-vdW-DF2": -0.54, "RPBE-D3": -0.45, "HSE06-D3": -0.41, "ωB97M-V": -0.37}, {"member": "a free monolayer of WSe₂", "note": "0.7 per nm²; H bonded to the surface's W at 1.85 Å, reaching below the outermost atoms; its class is unchecked against measurements", "r²SCAN+rVV10": -0.93, "rev-vdW-DF2": -1.02, "RPBE-D3": -0.88, "HSE06-D3": -0.92, "ωB97M-V": -1.01}], "agreement": {"margin": 0.05, "all methods": {"on_each_member's_sign": {"agree": 6, "disagree": 0, "too_close_to_tell": 1}, "on_each_pair's_order": {"agree": 20, "disagree": 0, "too_close_to_tell": 1}}, "rev-vdW-DF2 against r²SCAN+rVV10": {"on_each_member's_sign": {"agree": 7, "disagree": 0}, "on_each_pair's_order": {"agree": 20, "disagree": 0, "too_close_to_tell": 1}, "mean_difference": -0.0643, "mean_absolute_difference_as_percent_of_the_mean_size": 9.0, "mean_absolute_difference_in_changes_between_members_as_percent_of_their_mean_size": 11.7}, "RPBE-D3 against r²SCAN+rVV10": {"on_each_member's_sign": {"agree": 6, "disagree": 0, "too_close_to_tell": 1}, "on_each_pair's_order": {"agree": 20, "disagree": 0, "too_close_to_tell": 1}, "mean_difference": 0.0486, "mean_absolute_difference_as_percent_of_the_mean_size": 6.8, "mean_absolute_difference_in_changes_between_members_as_percent_of_their_mean_size": 8.2}, "HSE06-D3 against r²SCAN+rVV10": {"on_each_member's_sign": {"agree": 4, "disagree": 0, "too_close_to_tell": 1}, "on_each_pair's_order": {"agree": 10, "disagree": 0}, "mean_difference": 0.012, "mean_absolute_difference_as_percent_of_the_mean_size": 4.3, "mean_absolute_difference_in_changes_between_members_as_percent_of_their_mean_size": 9.0}, "ωB97M-V against r²SCAN+rVV10": {"on_each_member's_sign": {"agree": 4, "disagree": 0, "too_close_to_tell": 1}, "on_each_pair's_order": {"agree": 10, "disagree": 0}, "mean_difference": -0.018, "mean_absolute_difference_as_percent_of_the_mean_size": 13.7, "mean_absolute_difference_in_changes_between_members_as_percent_of_their_mean_size": 25.7}}}]}